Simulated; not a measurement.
{"film": "amorphous In–Ga–Sn oxide (In:Ga:Sn = 4:1:1)", "defect": "an oxygen vacancy", "series": "Oxygen vacancies in amorphous In–Ga–Sn oxide (In:Ga:Sn = 4:1:1), from site to site", "method": "Plane-wave PAW DFT in our DFT code, at the one k-point (¼, ¼, ¼) and at the film's own fixed lattice. r²SCAN found the structures, with the middle of a smooth cutoff at 330 eV in the searches and then at 540 eV. HSE06, DD-PBE0 and HISS are single points at those structures, at 510 eV. DD-PBE0 has 1/ε∞ = 0.254 of exact exchange, by the film's calculated ε∞, and HISS is a double range-separated hybrid. An even number of electrons was relaxed without spin, and then tested for a lower magnetic state in r²SCAN, but in the hybrids only at saddles with a narrow gap. \"HSE06, relaxed\" is no single point, but has each structure converged again in HSE06. At each charge DFT relaxed starting structures about the site, and for a full shell that stayed there a learned potential proposed more. The lowest form at the site was taken, which needn't be the lowest in the cell. Where hops were searched, it then settled, step by step, into any lower minimum that it reaches with its electrons kept, either over less than 0.2 eV or, if that minimum is no hop away, by a way no higher than its lowest hop. Values are for the settled form unless they say otherwise. A vacancy lies at that O site of the perfect film which is left over when all O are matched to those by the least movement, so it can move while trapped electrons stay on some of the same metals. An ionised one often settles at another site, and its main level then includes that move. Annealing, which wasn't done, would let an ionised one find lower sites and the glass close up further about it, and so raise its levels. Where no other start held two electrons, some moved metals or an O by 1 to 3 Å to make room for them, and how fast such a form arises is unknown. A hop moves an O or H by over 1.5 Å to another site, or changes what an H is bonded to. It keeps any trapped electrons at every minimum and saddle on its way, and in r²SCAN has a barrier back of at least 0.15 eV. Its barrier is r²SCAN's highest saddle over the start, with no zero-point energy or correction for images. Where it has several, those within 0.1 eV of that one were tested too, and some lower ones, as where its prefactor is large. Its rate adds the waiting time over any of them that lengthens the wait by a quarter or more in some method. An untested one may still be the slowest. A rate is along that one way, and counts no time in any minimum but the start. A hop's end may fall further. A single hop may be undone, so these aren't the activation energies of diffusion. Climbing-image nudged elastic bands (NEBs) ran towards the likeliest neighbouring minima. A saddle was sought at each hump, and any that converged was relaxed down both sides, until saddles, or NEBs with no hump, joined the two ends, or a few rounds had run. The lowest hops found are given, with each sort of end in turn. Rates are from harmonic transition-state theory with quantum modes and no thermal expansion, times Skodje and Truhlar's tunnelling factor for a parabolic barrier. A prefactor is one saddle's rate divided by exp(−barrier/kT), so it includes the zero-point energy, which the barrier leaves out. Every method's rate has r²SCAN's prefactor, in which any other mode within 15 cm⁻¹ of zero counts as 15. The modes are the whole cell's, at the lower cutoff. Structures and charges are r²SCAN's. A metal counts as bonded to O and to H within 2.65 and 2.45 Å for In, 2.35 and 2.2 Å for Ga and 2.6 and 2.35 Å for Sn. A bond to O is broken or made if it passes that by 0.15 Å on both sides. Coordinates are in Å from the O, the vacant site, the H or the middle of two H.", "film's_making": "The film is modelled by 6 cubic and periodic cells of 155 atoms, with no surface and no hydrogen of their own. They're fully oxidised (In at +3, Ga at +3, Sn at +4), so no cation dopes them, and they have no carriers. A learned potential cooled each from a melt, at 30 K/ps from 1,900 to 700 K, at no pressure. Its cations began mixed at random, and cells so small can't show whether they would separate. r²SCAN relaxed the cells to zero pressure, though a cube keeps a shear stress, mostly of 1 to 2 GPa, and aged them: it put a vacancy (neutral, and +2) or a proton at each O, or a hydride beside each metal atom, relaxed, undid that and relaxed again, and kept forms that were over 0.04 eV lower with no O–O or metal–metal bond. A wider search can still find lower ones. A sputtered or ALD film isn't made so, and its structure may differ.", "known_errors": "A random sample of defects was repeated, across some tens of amorphous oxides of In or Sn with various other cations. At the same structures, 55 r²SCAN barriers differed in VASP by 0.04 eV (root mean square; 5% of their mean). Against the RPA at the same structures, 227 barriers differed by 14% of their mean in r²SCAN, 8% in HSE06, 7% in DD-PBE0 and 18% in HISS (root mean squares). On average r²SCAN's were 7% lower, and HISS's 7% higher. The following tests are of the same methods in amorphous In–Ga–Zn oxides, and not in this film. At 34 sites r²SCAN's search was repeated with twice the effort and another seed. Of their 50 lowest barriers, 37 stayed within 0.05 eV. The rest moved by a median of 24%, and three several-fold, mostly as the defect began in another form. At the full cutoff and with opposite finite differences, 12 hops' r²SCAN prefactors moved by 0.08 of a decade (root mean square; 20%), but the harmonic approximation itself wasn't tested. Converged again in cells eight times as large, in r²SCAN at the lower cutoff, 61 barriers moved by 0.10 eV (root mean square; 12% of their mean), and most where the defect rearranges the film widely. Nine more had saddles whose filled level lay over r²SCAN's conduction edge or within 0.3 eV of it, and at least four of those ionised. Even with their electrons kept at the defect, the nine fell by 25% on average (17% in HSE06 at those structures), and two by over 75%. ", "lab_check": "Nothing that this method gives for defects in this film has been checked against measurements. Against six measured amorphous oxides with Sn or Mg, HSE06's gaps were on average 31% too narrow, and HISS's and DD-PBE0's 12 and 15% off (root mean squares). What follows is of the same method in oxides of In, Ga and Zn alone. We found no measured barrier or rate that is known to be this defect's, so these values are unchecked. Models of films' anneals and transistors' drift that were built on like calculations have missed their tests against measurements.", "cell": {"atoms": "In40 Ga10 Sn10 O95", "side_Å": 12.66, "film's_density_g/cm³": 6.61}, "site": "cell 5, site 103 (In3Ga), an O that was chosen at random, apart from its cell's others", "charges": [{"charge": "+2", "start": {"vacant_O_site_in_the_perfect_film": {"its_metals_(and_how_many_O_each_has)": "Ga at 1.89 Å (4 O), In at 2.13 Å (6 O), In at 2.27 Å (6 O), In at 2.37 Å (6 O)", "Bader_charge_e": -1.3, "electron's_potential_energy_over_the_mean_at_O_eV": -0.49}}, "search": "13 relaxations at neighbouring places, 24 NEBs and 24 saddles", "hops": [{"hop": "the vacancy moves", "saddles_on_the_way": 1, "film's_change": {"furthest_move": "O by 3.01 Å", "move_over_0.5_Å": "4 O, 1 Ga and 3 In", "bonds_broken": "2 In–O and 2 Ga–O", "bonds_made": "5 In–O and 3 Ga–O"}, "saddle": {"its_unstable_mode_moves_most": "Ga", "moving_O's_metals": "In at 2.18 Å (5 O), In at 2.20 Å (5 O), Ga at 2.34 Å (4 O), In at 2.41 Å (5 O)", "atoms_within_3.5_Å_of_the_moving_O_xyz": "O 0.00 0.00 0.00; In 1.73 1.29 0.29; In 0.81 -1.93 0.66; Ga -0.48 0.69 -2.18; In -2.13 0.12 1.11; O 0.10 2.25 -1.49; O -1.24 -0.86 -2.54; O 2.61 -1.40 -0.38; O 1.66 0.93 2.32; O -0.81 -2.91 -0.25; O 0.68 -1.94 2.78", "imaginary_wavenumber_cm⁻¹": 72}, "end": {"metals_about_the_emptied_site": "In3"}, "end_over_the_start_eV": {"r²SCAN": -1.33, "HSE06": -1.45, "DD-PBE0": -1.46, "HISS": -1.67, "HSE06, relaxed": -1.45}, "barrier_eV": {"r²SCAN": 0.53, "HSE06": 0.55, "DD-PBE0": 0.56, "HISS": 0.61, "HSE06, relaxed": 0.53}, "barrier's_range_across_methods": {"eV": 0.07, "percent_of_their_mean": 13}, "zero-point_change_eV": -0.01, "rates": {"100 °C": {"prefactor_THz": 19.0, "log10_of_the_rate_per_second": {"r²SCAN": 6.1, "HSE06": 5.8, "DD-PBE0": 5.8, "HISS": 5.1, "HSE06, relaxed": 6.1}, "range_in_decades": 1.0}, "250 °C": {"prefactor_THz": 19.0, "log10_of_the_rate_per_second": {"r²SCAN": 8.2, "HSE06": 8.0, "DD-PBE0": 7.9, "HISS": 7.4, "HSE06, relaxed": 8.2}, "range_in_decades": 0.7}, "400 °C": {"prefactor_THz": 19.0, "log10_of_the_rate_per_second": {"r²SCAN": 9.3, "HSE06": 9.2, "DD-PBE0": 9.1, "HISS": 8.7, "HSE06, relaxed": 9.3}, "range_in_decades": 0.6}}}, {"hop": "the vacancy moves", "saddles_on_the_way": 1, "film's_change": {"furthest_move": "O by 2.51 Å", "move_over_0.5_Å": "4 O, 1 Sn and 2 In", "bonds_broken": "3 In–O and 1 Sn–O", "bonds_made": "3 In–O and 1 Sn–O"}, "saddle": {"its_unstable_mode_moves_most": "O", "moving_O's_metals": "In at 1.99 Å (5 O), In at 2.01 Å (5 O)", "atoms_within_3.5_Å_of_the_moving_O_xyz": "O 0.00 0.00 0.00; In 0.36 0.50 -1.89; In -1.74 0.35 0.93; O -0.56 -2.64 0.44; O 1.38 -1.46 -2.06; O 2.03 -1.02 1.85; O -1.38 2.46 0.93; Ga 1.17 -2.65 1.07; O 2.17 1.46 -1.82; In -0.37 -2.76 -1.68; Sn 2.33 1.38 1.87; O -0.48 2.46 -2.18; O -1.45 0.11 3.04; O -3.09 1.23 -0.79", "imaginary_wavenumber_cm⁻¹": 100}, "end": {"metals_about_the_emptied_site": "In2Sn"}, "end_over_the_start_eV": {"r²SCAN": -0.9, "HSE06": -0.92, "DD-PBE0": -0.92, "HISS": -0.94, "HSE06, relaxed": -0.93}, "barrier_eV": {"r²SCAN": 0.58, "HSE06": 0.56, "DD-PBE0": 0.57, "HISS": 0.59, "HSE06, relaxed": 0.55}, "barrier's_range_across_methods": {"eV": 0.04, "percent_of_their_mean": 6}, "zero-point_change_eV": 0.0, "rates": {"100 °C": {"prefactor_THz": 6.6, "log10_of_the_rate_per_second": {"r²SCAN": 4.9, "HSE06": 5.2, "DD-PBE0": 5.2, "HISS": 4.9, "HSE06, relaxed": 5.4}, "range_in_decades": 0.5}, "250 °C": {"prefactor_THz": 7.0, "log10_of_the_rate_per_second": {"r²SCAN": 7.2, "HSE06": 7.4, "DD-PBE0": 7.4, "HISS": 7.2, "HSE06, relaxed": 7.5}, "range_in_decades": 0.3}, "400 °C": {"prefactor_THz": 7.1, "log10_of_the_rate_per_second": {"r²SCAN": 8.5, "HSE06": 8.7, "DD-PBE0": 8.6, "HISS": 8.5, "HSE06, relaxed": 8.7}, "range_in_decades": 0.3}}}, {"hop": "the vacancy moves", "saddles_on_the_way": 1, "film's_change": {"furthest_move": "O by 1.71 Å", "move_over_0.5_Å": "2 O and 1 In", "bonds_broken": "1 In–O", "bonds_made": "2 In–O"}, "saddle": {"its_unstable_mode_moves_most": "O", "moving_O's_metals": "Sn at 1.97 Å (5 O), In at 2.05 Å (5 O)", "atoms_within_3.5_Å_of_the_moving_O_xyz": "O 0.00 0.00 0.00; Sn 0.31 -1.09 -1.62; In 1.02 0.74 1.62; O 1.91 -1.25 1.66; O 0.08 2.63 1.11; O -1.68 -1.42 -1.83; O -2.77 0.74 -0.19; O 0.26 -2.81 -0.58; In 0.08 -2.47 1.52; Sn -1.95 2.46 0.52; O 2.35 -0.69 -2.06; O 2.69 1.71 1.02; O 0.12 -0.13 -3.44; O -1.12 3.06 -1.25", "imaginary_wavenumber_cm⁻¹": 117}, "end": {"metals_about_the_emptied_site": "In2Sn"}, "end_over_the_start_eV": {"r²SCAN": 0.44, "HSE06": 0.49, "DD-PBE0": 0.5, "HISS": 0.64}, "barrier_eV": {"r²SCAN": 0.64, "HSE06": 0.69, "DD-PBE0": 0.7, "HISS": 0.83, "HSE06, relaxed": 0.69}, "barrier's_range_across_methods": {"eV": 0.19, "percent_of_their_mean": 27}, "zero-point_change_eV": -0.04, "rates": {"100 °C": {"prefactor_THz": 97.0, "log10_of_the_rate_per_second": {"r²SCAN": 5.3, "HSE06": 4.6, "DD-PBE0": 4.5, "HISS": 2.7, "HSE06, relaxed": 4.6}, "range_in_decades": 2.6}, "250 °C": {"prefactor_THz": 87.0, "log10_of_the_rate_per_second": {"r²SCAN": 7.8, "HSE06": 7.3, "DD-PBE0": 7.2, "HISS": 5.9, "HSE06, relaxed": 7.3}, "range_in_decades": 1.8}, "400 °C": {"prefactor_THz": 83.0, "log10_of_the_rate_per_second": {"r²SCAN": 9.1, "HSE06": 8.7, "DD-PBE0": 8.7, "HISS": 7.7, "HSE06, relaxed": 8.7}, "range_in_decades": 1.4}}, "notes": ["At the end, relaxing in HSE06 led to another structure, with a move of 2.0 Å, so that has no value."]}]}, {"charge": "0", "start": {"vacant_O_site_in_the_perfect_film": {"its_metals_(and_how_many_O_each_has)": "Ga at 1.89 Å (4 O), In at 2.13 Å (6 O), In at 2.27 Å (6 O), In at 2.37 Å (6 O)", "Bader_charge_e": -1.3, "electron's_potential_energy_over_the_mean_at_O_eV": -0.49}, "trapped_electrons": {"of_the_highest_filled_level": "In with 5 O has 19% (and gains 0.56 e), In with 5 O has 14% (and gains 0.43 e)", "closest_of_those_metals": "In–In at 2.93 Å, against 3.29 in the perfect film"}}, "search": "14 relaxations at neighbouring places, 17 NEBs and 21 saddles", "ionising": "It can give electrons to the conduction band. In r²SCAN the lowest such way found has its top 0.63 eV over the start. That is only an upper bound, and has no rate, since the band lies well over its true edge at this k-point.", "hops": [{"hop": "the vacancy moves", "saddles_on_the_way": 1, "film's_change": {"furthest_move": "O by 2.59 Å", "move_over_0.5_Å": "2 O", "bonds_broken": "2 Sn–O", "bonds_made": "2 In–O"}, "saddle": {"its_unstable_mode_moves_most": "O", "moving_O's_metals": "In at 2.02 Å (5 O), In at 2.02 Å (5 O)", "atoms_within_3.5_Å_of_the_moving_O_xyz": "O 0.00 0.00 0.00; In -1.85 0.06 0.80; In 0.30 0.19 -1.99; Sn 1.80 1.20 1.70; O -1.58 2.19 0.83; O -0.70 -2.86 0.27; O 1.17 -1.81 -2.04; O 1.92 -1.72 1.59; O 2.07 1.20 -2.09; O -0.63 2.13 -2.28; O -1.63 -0.19 2.92; O 1.50 2.95 0.56; Ga 1.08 -3.19 0.76", "imaginary_wavenumber_cm⁻¹": 85}, "end": {"trapped_electrons": {"of_the_highest_filled_level": "Sn with 3 O has 37% (and gains 0.99 e)"}, "metals_about_the_emptied_site": "In2Sn"}, "end_over_the_start_eV": {"r²SCAN": -1.06, "HSE06": -1.21, "DD-PBE0": -1.24, "HISS": -1.52, "HSE06, relaxed": -1.21}, "barrier_eV": {"r²SCAN": 0.55, "HSE06": 0.47, "DD-PBE0": 0.49, "HISS": 0.43}, "barrier's_range_across_methods": {"eV": 0.12, "percent_of_their_mean": 25}, "zero-point_change_eV": 0.03, "rates": {"100 °C": {"prefactor_THz": 1.3, "log10_of_the_rate_per_second": {"DD-PBE0": 5.5, "HISS": 6.3}, "range_in_decades": 0.9}, "250 °C": {"prefactor_THz": 1.5, "log10_of_the_rate_per_second": {"DD-PBE0": 7.4, "HISS": 8.1}, "range_in_decades": 0.6}, "400 °C": {"prefactor_THz": 1.7, "log10_of_the_rate_per_second": {"DD-PBE0": 8.5, "HISS": 9.0}, "range_in_decades": 0.5}}, "notes": ["At the saddle, in r²SCAN and HSE06, the highest filled level lies over the conduction edge or within 0.3 eV of it, so in a larger cell the band may take its electrons.", "At the saddle, a run in relaxed HSE06 failed.", "At the end, in r²SCAN, the highest filled level lies over the conduction edge or within 0.3 eV of it, so in a larger cell the band may take its electrons."]}], "notes": ["The search went on past any minimum in which its electrons stayed on the same two metals, or in the same lone pair of a Sn, Sb or Ge, and counted that as its own site.", "At the start, in r²SCAN, the highest filled level lies over the conduction edge or within 0.3 eV of it, so in a larger cell the band may take its electrons."]}], "note_on_the_runs": "A run of rough relaxations has up to four, with the time of all and the steps of the longest.", "run_times": ["rough r²SCAN relaxations of a search, in our DFT code, 8 runs (154 atoms): 232 to 873 s each on 4 vCPUs (AMD EPYC, Intel Xeon).", "rough r²SCAN bands, with their saddles and descents, in our DFT code, 41 runs (154 atoms): 196 to 3,951 s each on 4 vCPUs (AMD EPYC, Intel Xeon).", "r²SCAN saddle search and single point, in our DFT code, 5 runs (154 atoms): 314 to 404 s each on 8 vCPUs (AMD EPYC, Intel Xeon).", "single points in HSE06, DD-PBE0, HISS, with the search for lower states, in our DFT code, 8 runs (154 atoms): 36 to 94 s each on one H100.", "HSE06 saddle search and single point, in our DFT code, 3 runs (154 atoms): 31 to 46 s each on one H100.", "r²SCAN relaxation and single point, in our DFT code, 4 runs (154 atoms): 192 to 721 s each on 8 vCPUs (AMD EPYC, Intel Xeon).", "HSE06 relaxation and single point, in our DFT code, 4 runs (154 atoms): 22 to 37 s each on one H100.", "the whole cell's rough r²SCAN force constants, by finite differences, in our DFT code, 6 runs (154 atoms): 157 to 211 s each on one H100."]}